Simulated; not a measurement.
{"formula": "Sr(AsF3)(AsF6)2", "space_group": "P2_12_12_1", "property": "Bader charges", "method": {"name": "r²SCAN, with Bader's analysis of the density", "program": "our DFT code", "known_error": "In our tests on over 100 crystals, our DFT code's and VASP's mean charges of an element differed by 0.01 e in the median, and by about 0.3 e at most, in perchlorates, where our DFT code's match a calculation with all the electrons."}, "notes": ["Sites are numbered by element in the order of the structure's list, and are given only where an element's atoms differ by 0.05 e or more.", "A Bader charge is not an oxidation state: in a salt it's usually smaller, and in an alloy it also counts how the atoms share the space.", "Our own script averages the atoms' charges, and gives any maximum of the density on a bond between two like atoms of a non-metal or metalloid to those atoms.", "The remaining notes are on the crystal's structure and ground state.", "The gap of a halide in r²SCAN is typically 25 to 35% too narrow, by our tests."], "caution": "The crystal's structure or ground state is in some doubt; see the notes after the results.", "structure": {"cell": {"a": 10.161, "b": 10.685, "c": 11.488}, "sites": [["Sr", "4a", 0.0021, 0.1353, 0.3694], ["As", "4a", 0.0452, 0.2588, 0.0193], ["As", "4a", 0.2389, 0.062, 0.6524], ["As", "4a", 0.2454, 0.5563, 0.849], ["F", "4a", -0.0109, 0.2051, 0.1561], ["F", "4a", 0.0113, 0.9104, 0.4469], ["F", "4a", 0.1441, 0.1411, 0.547], ["F", "4a", 0.128, 0.6093, 0.7556], ["F", "4a", 0.1205, 0.9505, 0.6709], ["F", "4a", 0.1559, 0.6172, 0.9677], ["F", "4a", 0.1676, 0.4132, 0.8611], ["F", "4a", 0.1751, 0.1544, 0.7599], ["F", "4a", 0.1588, 1.0127, 0.255], ["F", "4a", 0.1335, 0.4904, 0.4438], ["F", "4a", 0.1607, 0.5009, 0.2313], ["F", "4a", 0.1355, 0.8251, 0.1324], ["F", "4a", 0.1725, 0.2985, 0.3362], ["F", "4a", 0.1877, 1.0236, 0.0423], ["F", "4a", 0.2014, 0.2858, 0.0694]], "relaxed_in": "r²SCAN", "starting_structure": "a guess, made by putting other elements into another crystal's structure, and relaxing or resizing it with learned potentials"}, "values": {"mean_charges_e": {"Sr": 1.8, "As": 2.89, "F": -0.7}, "charges_of_unlike_sites_e": {"As1": 2.12, "As2": 3.28, "As3": 3.28, "F1": -0.71, "F2": -0.71, "F3": -0.72, "F4": -0.66, "F5": -0.67, "F6": -0.72, "F7": -0.69, "F8": -0.67, "F9": -0.72, "F10": -0.68, "F11": -0.72, "F12": -0.72, "F13": -0.72, "F14": -0.69, "F15": -0.67}, "mean_basin_volumes_Å3": {"Sr": 16.6, "As": 9.3, "F": 15.5}}, "ground_state": {"method": "r²SCAN", "program": "our DFT code", "energy_above_hull_meV_per_atom": 0, "magnetic_order": "none"}, "notes_on_the_results": {"notes": ["The basins leave out 11% of the cell, where the density is under 0.001 electrons per bohr³.", "The remaining notes are on the crystal's structure and ground state.", "The crystal's relaxation moved far from the starting structure."]}, "run_times": {"this_property": ["Our DFT code, r²SCAN single point with Bader charges (76 atoms, 36 k-points): 2.2 min on 16 vCPUs (Intel Xeon)."]}}